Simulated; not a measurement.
{"formula": "La3MgAlSe7", "space_group": "P6_3", "property": "dielectric response", "method": {"name": "r²SCAN perturbation theory for the field, and r²SCAN+rVV10 finite displacements for the vibrations, at 0 K", "program": "dft", "known_error": "In our tests against measurements, in r²SCAN, electronic permittivities of main-group and closed-shell compounds were typically 4% too high (65 crystals), and static ones under 20 were 4% off (85, mostly measured at room temperature)."}, "notes": ["The indices and the reflectance, at normal incidence, hold well below the gap and above the vibrations, and the polarisability is by Clausius and Mossotti's relation. A single permittivity is a mean over directions, and the single index and the reflectance follow from the mean electronic permittivity. The principal indices are listed lowest first, and the birefringence is their spread.", "Tensors have x along a and y in the plane of a and b, and a Born tensor is that of the atom at its site's listed position, with a row for each direction of the field. An element's sites are numbered in the structure's order.", "The listed frequencies are harmonic, at Γ and transverse, with each degenerate set given once. Stability away from Γ wasn't calculated.", "The static permittivity is for a cell that keeps its shape, so it leaves out any part from a piezoelectric strain.", "The remaining notes are on the crystal's structure and ground state.", "The gap in r²SCAN+rVV10 is typically 20 to 30% too narrow, by our tests."], "structure": {"cell": {"a": 10.569, "c": 6.402}, "sites": [["La", "6c", 0.1482, 0.3764, 0], ["Mg", "2a", 0, 0, 0.2935], ["Al", "2b", "1/3", "2/3", 0.4159], ["Se", "2b", "1/3", "2/3", 0.7833], ["Se", "6c", 0.0945, 0.5738, 0.2728], ["Se", "6c", 0.0965, 0.2405, 0.5509]], "relaxed_in": "r²SCAN+rVV10", "starting_structure": "a guess, made by putting other elements into another crystal's structure, and relaxing or resizing it with learned potentials"}, "values": {"static_permittivity": 16.7, "electronic_permittivity": 7.02, "ionic_permittivity": 9.68, "refractive_index": 2.65, "principal_refractive_indices": [2.636, 2.657, 2.657], "birefringence": 0.022, "reflectance_below_the_gap": 0.204, "electronic_polarisability_Å3_per_formula_unit": 49.4, "static_permittivity_tensor": [[15.6, 0, 0], [0, 15.6, 0], [0, 0, 18.9]], "electronic_permittivity_tensor": [[7.06, 0, 0], [0, 7.06, 0], [0, 0, 6.95]], "born_charges_e": [{"site": "La", "mean": 4.26, "tensor": [[3.87, -0.13, 0.27], [-0.05, 5.05, 0.55], [0.25, 0.09, 3.86]]}, {"site": "Mg", "mean": 2.11, "tensor": [[1.97, -0.02, 0], [0.02, 1.97, 0], [0, 0, 2.38]]}, {"site": "Al", "mean": 2.51, "tensor": [[2.28, 0.08, 0], [-0.08, 2.28, 0], [0, 0, 2.96]]}, {"site": "Se1", "mean": -2.39, "tensor": [[-2.22, -0.02, 0], [0.02, -2.22, 0], [0, 0, -2.73]]}, {"site": "Se2", "mean": -2.35, "tensor": [[-2.65, 0.24, 0.27], [0.28, -2.45, -0.17], [0.4, -0.14, -1.95]]}, {"site": "Se3", "mean": -2.65, "tensor": [[-3.06, -0.09, 0.09], [-0.19, -2.12, -0.33], [0.03, -0.24, -2.78]]}], "infrared_active_frequencies_cm-1": [41, 66, 70, 87, 93, 102, 114, 119, 133, 134, 142, 142, 148, 158, 163, 174, 178, 191, 207, 266, 345, 383], "permittivity_that_each_adds": [0.35, 0.11, 1.23, 0.24, 0.05, 0.53, 1.14, 1.76, 0.27, 0.09, 0.21, 0.01, 0.05, 0.03, 1.96, 0.28, 0.33, 0.39, 0.03, 0.23, 0.25, 0.15], "other_optical_frequencies_cm-1": [63, 68, 71, 75, 88, 103, 110, 117, 124, 132, 132, 136, 146, 146, 153, 160, 162, 171, 178, 207, 211, 297, 356, 389], "highest_polar_longitudinal_frequency_cm-1": 398}, "ground_state": {"method": "r²SCAN+rVV10", "program": "dft", "energy_above_hull_meV_per_atom": 0, "magnetic_order": "none"}, "notes_on_the_results": {"notes": ["Of the 9.68 that the ions add to the mean permittivity, 1.96 comes from the vibration at 163 cm⁻¹ (kinetic energy 79% Se and 18% La), 1.76 from that at 119 cm⁻¹ (62% Se and 36% La) and 1.23 from that at 70 cm⁻¹ (78% Se and 14% La). The lowest vibration that adds 0.1 or more is at 41 cm⁻¹ (64% La and 35% Se), and adds 0.35. The polar vibrations' mean frequency, weighted by what each adds and taken over inverse squares, is 102 cm⁻¹.", "The lowest optical vibration's kinetic energy is 64% La and 35% Se, and the highest one's 85% Al and 15% Se."]}, "run_times": {"this_property": ["r²SCAN+rVV10 finite-difference Γ-point phonons with their ground state (24 atoms, 45 k-points): 11 min on 16 vCPUs (Intel Xeon).", "r²SCAN DFPT permittivity and Born charges with their ground state (24 atoms, 45 k-points, further k-points of its own for the field's response): 26 s on 16 vCPUs (AMD EPYC).", "Together these used 3.1 vCPU-hours."]}}